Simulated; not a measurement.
{"formula": "Cs3U2O6(AsO4)", "space_group": "C2/c", "property": "orbital make-up of the electronic states", "method": {"name": "r²SCAN, with Löwdin's projections of the states", "program": "our DFT code", "known_error": "In our tests on 61 crystals, our DFT code and VASP agreed within 0.05 eV on a centre and 1 point on a share nine times in ten, but another choice of orbitals often changes a share by 10 to 60% of itself, and typically moves a centre by 0.1 eV, or by 0.3 for an early metal's d and 0.7 for a metal's p."}, "notes": ["Our DFT code projects the states on free atoms' orbitals, made orthogonal by Löwdin's method, and our own script averages over energy, so counts and shares are approximate.", "A shell's centre is the mean energy of the middle 80% of its filled states, over all its element's atoms, and its marks are the means around their 10% and 90% points. Its count includes its share of the bonds, so a formally empty shell has one too.", "What a shell has below the lowest energy that is counted, as in the 2s bands of N, O and F, is left out, so its count can be short.", "Energies are from the valence-band top, and states are counted down to −12 eV, or −17 for Cs 5p and As 4s. A shell may have gaps between its marks, so its centre is a mean and needn't be a level. Weight in a distant band can pull a mark far out, and the centre too.", "In reality the 5f states of U are much changed by spin–orbit coupling and by correlation, which are left out, so their figures are only a rough guide.", "The shares of the highest filled and the lowest empty state are means over any states that are degenerate with them. Those within 0.3 eV can differ, since a flatter band nearby can outweigh that state.", "The rest of the states lies in shells that aren't named, such as most elements' outer s, or in no orbital, as between the atoms. Most metals' empty p shells aren't projected on, so their neighbours' counts and shares take in part of that weight.", "The empty d shell of Cs isn't projected on, so the other atoms' shares take in part of that weight.", "The d shell of U is wide enough to take in part of the neighbours' states, so its weight in the filled states can be too high.", "These states are calculated without spin–orbit coupling, which would split Cs 5p.", "The remaining notes are on the crystal's structure and ground state.", "Where empty 5f levels set the gap, that in r²SCAN can be far narrower than a hybrid functional's, and we haven't tested it against measurement.", "With spin–orbit coupling a gap in r²SCAN is usually too narrow, so it needn't be nearer the real one than the gap without."], "values": {"filled_shells": {"Cs 5p": {"electrons_per_atom": 5.9, "centre_eV": -6.76, "lower_mark_eV": -7.0, "upper_mark_eV": -6.2}, "U 6d": {"electrons_per_atom": 1.7, "centre_eV": -3.03, "lower_mark_eV": -5.3, "upper_mark_eV": -1.9}, "U 5f": {"electrons_per_atom": 2.5, "centre_eV": -1.58, "lower_mark_eV": -2.7, "upper_mark_eV": -0.1}, "As 4s": {"electrons_per_atom": 0.6, "centre_eV": -8.36, "lower_mark_eV": -10.8, "upper_mark_eV": -7.9}, "As 4p": {"electrons_per_atom": 1.2, "centre_eV": -4.83, "lower_mark_eV": -5.4, "upper_mark_eV": -3.3}, "O 2p": {"electrons_per_atom": 4.7, "centre_eV": -2.13, "lower_mark_eV": -4.4, "upper_mark_eV": -0.6}}, "shares_within_0.3_eV_of_the_valence_band_top_percent": {"O 2p": 70, "U 5f": 21, "the rest": 9}, "shares_within_0.3_eV_of_the_conduction_band_bottom_percent": {"U 5f": 98, "O 2p": 1, "the rest": 1}, "shares_of_the_highest_filled_state_percent": {"O 2p": 62, "U 5f": 28, "the rest": 10}, "shares_of_the_lowest_empty_state_percent": {"U 5f": 99}}, "structure": {"cell": {"a": 13.7, "b": 8.158, "c": 12.878, "beta": 113.93}, "sites": [["Cs", "4a", 0, 0, 0], ["Cs", "8f", 0.2023, 0.2186, 0.3168], ["U", "4b", 0, 0.5, 0], ["U", "4c", 0.25, 0.25, 0], ["As", "4e", 0, 0.7354, 0.25], ["O", "8f", 0.052, 0.3774, 0.6753], ["O", "8f", 0.0735, 0.3355, 0.4619], ["O", "8f", 0.0994, 0.145, 0.8407], ["O", "8f", 0.142, 0.3511, 0.0648], ["O", "8f", 0.2467, 0.056, 0.0725]], "relaxed_in": "r²SCAN", "starting_structure": "a guess, made by putting other elements into another crystal's structure, and relaxing or resizing it with learned potentials"}, "ground_state": {"method": "r²SCAN", "program": "our DFT code", "energy_above_hull_meV_per_atom": 0, "magnetic_order": "none"}, "notes_on_the_results": {"notes": ["The highest energy at which Cs 5p holds most of the states is −6.45 eV, and the next band begins 1.05 eV above that."]}, "run_times": {"this_property": ["Our DFT code, r²SCAN single point with density of states (32 atoms, 4×4×4 k-mesh, 9×9×9 k-mesh for the density of states): 5.2 min on 16 vCPUs (Intel Xeon)."]}}